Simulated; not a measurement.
{"reaction": "RhCl(CO)2 + SiHCl → Rh(SiHCl2)(CO)2", "what": "Insertion in the gas: SiHCl inserts into the Rh–Cl bond.", "about": "One reaction of two uncharged molecules in the gas. The first is a precursor for atomic layer or chemical vapour deposition, a fragment of one or the product of its earlier exchanges, and the other a co-reactant, etchant, by-product or radical that it may meet. Such reactions run where doses overlap, and are only analogues of those on a surface. The reaction was listed by rule, so the same pair may react faster in another way, and its molecules may never have been made. Each is taken as a monomer, though some, such as BH3 and many of Al's, dimerise. Formulas show which atoms are joined, and no multiple bonds.", "method": {"program": "PySCF 2.15.1, in Gaussian basis sets with density fitting. Elements beyond Kr have scalar-relativistic core potentials, and lighter ones no relativity.", "search": "The learned potential OrbMol-v2 searched each molecule's shapes, conformers and spins. It sought the path from random guesses with the bonds half made, and by drawing the free molecules together, and followed each saddle down on both sides. Isomers of one complex are taken to interconvert freely.", "structures": "The lowest few forms of each molecule and the lowest path's saddles were relaxed in ωB97X-D3(BJ), in def2-TZVP with def2-SVP on C and H. So were that path's intermediates, and the reactants' complex and the deepest one where the potential binds them by over 34 kJ/mol, in one whole spin. That functional also gave the harmonic vibrations (by finite differences), the dipoles, the Mayer bond orders and the Hirshfeld charges, whose free atoms are spherical, spin-restricted Hartree–Fock ones.", "energies": "Single points on those structures in def2-TZVPD, with no counterpoise correction. ωB97M-V is the main method, and each molecule has the spin that is lowest in it. Open shells are unrestricted, and so is a singlet saddle, pair's complex or molecule with a partly filled d shell, where ωB97X-D3(BJ) finds that lower. Those states were tested for stability only in that functional, from which the others start. The d⁰ molecules of Cr, Ru and Os were tested too, unless a doubt says otherwise, but are taken as open shells only where all four functionals prefer that by 8 kJ/mol or more, since exact exchange favours it. Other singlet molecules are restricted and untested. r²SCAN has no exact exchange, and usually puts barriers too low. Spin–orbit coupling is left out, but for the levels of free O, OH and halogen atoms, which are from separate first-order PBE0 runs in our DFT code.", "CCSD(T)": "On restricted Hartree–Fock orbitals with a frozen core, in def2-TZVPP, plus MP2's change on going to def2-QZVPP. It isn't extrapolated to a complete basis. Transition metals' outer s and p shells, and the d shells of Ga to Br and In to I, are correlated in these valence bases with no counterpoise correction, which overbinds their saddles and complexes (by up to 26 kJ/mol, or 39%, in a few tests in MP2).", "thermal_terms": "Ideal gases at 1 bar, of rigid rotors with unscaled harmonic vibrations, each in one conformer. The entropy of modes under about 100 cm⁻¹ is damped by Grimme's formula. All the methods share these terms.", "rates": "Transition-state theory from the free reactants over each saddle, with Eckart's tunnelling. That is in series with their meeting, as hard spheres 5 Å across, and with the products' parting, by detailed balance with such a meeting (or for a single product, with its falling apart at kT/h). They're forward rates, in the limit of high pressure, with any complex in a steady state. An error of 10 kJ/mol changes one eightfold at 300 °C. The shared entropies' error can be tenfold too, and isn't in the spread."}, "known_errors": ["Against measurements on small molecules, ωB97M-V missed three of our five marks. Its reaction enthalpies are off by 7 kJ/mol on average (8%) in 27 cases with no transition metal, which passed, and by 20 (24%) in 14 with one, which missed. Its 16 rates of abstraction are off threefold on average, which passed. Its 12 other rates are off twentyfold, and their changes between like cases by 106%, which missed. The worst are its only two of transition metals: Ti(NMe2)4 with NH3 is ten million times too slow, for no known reason, and Fe(CO)4 with H2, which changes spin, 20,000 times too fast. Its 20 activation energies are off by 7 kJ/mol (42%), which missed. In that order CCSD(T), which lacks that Ti case, is off by 6%, 16%, elevenfold, eightfold and 21%. Four more cases have no calculated rate. Nearly all the rates are of silanes and germanes, and none is of Mo, W, Ru, Rh or Ir, nor of an exchange between centres, a silylation, an addition to an oxo or a transfer of O.", "In 47 random cases with a rate, most of them small, a separate search from other random starts gave one over ten times higher in 1 (2%), by 300,000 times, and over ten times lower in 2.", "DFT refines only the potential's lowest saddle for a stage, unless that fails. "], "molecules": {"RhCl(CO)2": {"spin": "singlet", "reacting_bonds": ["Rh–Cl 2.24 Å, order 0.84"], "charges_e": ["Rh +0.27"], "dipole_D": 3.4, "symmetry_number": 1}, "SiHCl": {"spin": "singlet", "dipole_D": 1.05, "symmetry_number": 1}, "Rh(SiHCl2)(CO)2": {"spin": "singlet", "reacting_bonds": ["Rh–Si 2.26 Å, order 0.86", "Si–Cl 2.04 Å, order 1.17"], "charges_e": ["Rh +0.06", "Si +0.20"], "dipole_D": 1.0, "symmetry_number": 1}}, "the_parted_bond_in_the_product": "Rh–Cl 3.79 Å, order 0.03", "reaction_enthalpy_at_298_K_kJ_mol": {"ωB97M-V": -268.5, "PW6B95-D3(BJ)": -273.7, "PBE0-D3(BJ)": -280.4, "r²SCAN-D4": -283.2, "CCSD(T)": -271.5, "range": "14.7 kJ/mol, 5% of their mean size", "signs": "agree"}, "of_which_zero_point_kJ_mol": 9.8, "reaction_entropy_at_298_K_J_mol_K": -172.5, "ωB97M-V_reaction_free_energy_at_1_bar_kJ_mol": {"100 °C": -203.5, "200 °C": -185.6, "300 °C": -167.7, "400 °C": -149.9}, "paths": [{"whole_spin": "singlet", "tries": 64, "path": "The lowest found. A lower one may exist.", "stages": [{"no_barrier": "On the potential the free reactants can fall together into the product with no barrier. ωB97X-D3(BJ) single points at 22 places on that approach, from +1 to -316 kJ/mol over those molecules in their lowest spins, show none over 4 kJ/mol, though one between two of them wouldn't show, and that functional and basis tend to bind more than ωB97M-V does."}], "lowest_complexes_found": [{"what": "the reactants' complex", "enthalpy_over_the_free_reactants_at_298_K_kJ_mol": {"ωB97M-V": -204.7, "PW6B95-D3(BJ)": -208.4, "PBE0-D3(BJ)": -212.6, "r²SCAN-D4": -211.9, "range": "7.9 kJ/mol, 4% of their mean size", "signs": "agree"}, "entropy_at_298_K_J_mol_K": -173.1, "parting": ["Rh–Cl 2.37 Å, order 0.44"], "forming": ["Rh–Si 2.79 Å, order 0.27", "Si–Cl 2.24 Å, order 0.80"], "other_bonds_between_the_two": ["Rh–H 1.70 Å, order 0.44"], "charge_on_the_first_reactants_atoms_e": 0.09}]}], "rates": {"no_saddle": "The methods enter only by the reaction's free energy, so their agreement says nothing of the rate's error.", "°C": [100, 200, 300, 400], "log10_rate_constant_cm3_per_molecule_and_s": {"hard spheres": [-9.5, -9.4, -9.4, -9.4]}, "ωB97M-V_log10_chance_per_collision": [0.0, 0.0, 0.0, 0.0], "ωB97M-V_limited_at_300_°C_by": "the reactants' meeting, so this is only a ceiling, and the need to line up can make the real rate far lower"}, "doubts": ["A single product has to lose its energy in collisions, so at a reactor's low pressure the rate can be far lower, or the product may fall apart in another way."], "notes_on_the_results": {"doubts": ["In the product an atom bridges the metal and a Si (Si–Cl 2.16 Å, order 0.89), which its formula doesn't show."]}, "run_times": ["search over shapes, conformers and spins, with the learned potential OrbMol-v2, 3 runs (3 to 9 atoms): 14 to 40 s each on 4 vCPUs (AMD EPYC).", "ωB97X-D3(BJ) relaxations and vibrations, and single points in four functionals, in PySCF (6 atoms): 1,873 s on 16 vCPUs (AMD EPYC).", "ωB97X-D3(BJ) relaxations and vibrations, and single points in four functionals, in PySCF (3 atoms): 33 s on 4 vCPUs (AMD EPYC).", "ωB97X-D3(BJ) relaxations and vibrations, and single points in four functionals, in PySCF (9 atoms): 1,377 s on 8 vCPUs (Intel Xeon).", "search for a reaction's path, with the learned potential OrbMol-v2 (9 atoms): 167 s on 16 vCPUs (AMD EPYC).", "ωB97X-D3(BJ) single points along a path, in PySCF (9 atoms): 934 s on 8 vCPUs (AMD EPYC).", "ωB97X-D3(BJ) relaxation of a complex, its vibrations, and single points in four functionals, in PySCF (9 atoms): 808 s on 8 vCPUs (AMD EPYC).", "CCSD(T) in a triple-zeta basis, and MP2 in that and a quadruple-zeta one, in PySCF (6 atoms): 564 s on 8 vCPUs (AMD EPYC).", "CCSD(T) in a triple-zeta basis, and MP2 in that and a quadruple-zeta one, in PySCF (3 atoms): 40 s on 4 vCPUs (AMD EPYC).", "CCSD(T) in a triple-zeta basis, and MP2 in that and a quadruple-zeta one, in PySCF (9 atoms): 1,218 s on 16 vCPUs (Intel Xeon)."]}